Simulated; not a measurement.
{"property": "cleavage with guests", "host": "Ir", "host_structure": "fcc", "plane": "(1 1 1)", "guest": "Te on Ir sites", "coverage": "3.91 per nm², which is 1 in 4 of the plane's own cells", "series": ["The cleavage of fcc Ir on (1 1 1), with guests on Ir sites, 1 in 4 cells", "The cleavage of fcc Ir on (1 1 1), with Te on Ir sites"], "definition": "The guests lie in an ordered sheet at the cut. The work of separation is the energy to part the crystal at a cut, per unit area, and so is the sum of the two new faces' energies. The rigid one moves the two sides apart with no atom relaxed, and the traction is its slope with the opening. The relaxed work's change for each guest is the guest's energy on the new face less that in the crystal, which is the segregation energy in Rice and Wang's theory of embrittlement. A negative one weakens the crystal. The number of guests is fixed, as in a fast fracture, and every cell is neutral. The relaxed work takes them from their lowest form in the crystal to their lowest on a face, and the rigid one parts the crystal as it has relaxed around them. The rigid values are those of one cut. The cut one layer further along, or one that leaves the guests on the other half, can be weaker. Other defects of the same atoms in the crystal, such as an interstitial guest beside a vacancy, weren't searched, and may be lower. The z axis is the plane's normal, so a slab's upper face is (1 1 1).", "method": "r²SCAN in VASP 6.6.1 (a patched build), on 28 sites that are 15.5 Å thick, in a cell of 5.44 × 5.44 Å at 60°, with about 12.5 Å of vacuum once they're apart. The learned potential PET-MAD ranked the plane's cuts, of which r²SCAN's lowest was taken, and searched the clean faces for a reconstruction in this cell. It then relaxed the guest from the faces' outermost Ir sites, and from each sort of Ir site in the crystal, in 22 relaxations. r²SCAN relaxed the lowest forms, and every value and structure here is DFT's. In the crystal the plane's lattice and the cell's lean were held, and its height relaxed on the coarser mesh, so the traction at no opening isn't quite zero. The guest was given no moment of its own in its relaxations. In the guest's relaxations, the host's own atoms were given moments only on a face whose clean form has some. Proposed forms in which a layer peels off, or a whole dense plane of a clean face slides onto other sites, were left out, since in a metastable crystal they begin another phase. The slab's middle, with 4 of its atoms, was held as in the crystal. The rest was relaxed on 25 k-points, and the energy is on 75 k-points, with Methfessel–Paxton smearing of 0.16 eV and, where its faces differ, a dipole correction. A relaxation had that only if the slab has a gap and its two vacuum levels differ by over 1 eV. The closed cell has the same points in the plane, and its cut was opened by lengthening its third vector, with fewer points along that as it opens, which can move the curve's tail by up to 3% of the work. All values are from plane waves to 600 eV and the PAW datasets Ir_sv_GW and Te. Stresses were corrected for the basis's Pulay stress. Moments, parallel on each face, were tried on any d elements among the atoms that lose bonds. A magnetic state is given if it's over 4 meV lower, so where moments are just setting in, a traction can be too high by a few per cent of the peak. PBEsol, RPBE and r²SCAN+rVV10 repeated the key energies, and the traction at r²SCAN's peak, as single points on its structures, strained to their own lattices, but for r²SCAN+rVV10, which is on r²SCAN's. The other functionals had the starting moments of r²SCAN's magnetic states, and tried no others. Bader's charges are from critic2. Neighbours are listed out to 3.32 Å, or to 1.22 times the nearest one's distance if that is more, and gaps are those on the k-mesh. There is no spin–orbit coupling, zero-point motion or temperature.", "known_errors": "On the cases calculated so far, the main method missed its check against published measurements, most of them taken from abstracts or at second hand: against solutes' measured enthalpies of segregation to elements' surfaces, the sign was right in 63 of 69. The size was off by 85% (0.33 eV) at the median of 30, and typically 1.7 times the measured one, and the order was right in 87% of the pairs whose measurements differ by over 30%. In a few tests, a finer k-mesh, a thicker slab or single points in a second code, our DFT code, moved a guest's change in the relaxed work by about 0.01 eV, or under 1% of its cell's work. A harder search of 9 random cases moved none by over 0.01 eV. Those forms are included, but a face, or a guest on a site, may have a lower one too. The changes in the rigid work and the traction depend far more on the guest's form, and on how it lies to the cut: with N in AlN, two equally low forms give the first as 0.0 and −1.0 eV. ", "change_in_the_relaxed_work_eV_per_guest": {"r2SCAN": -3.33, "PBEsol": -3.04, "RPBE": -2.99, "r2SCAN+rVV10": -3.36}, "agreement_on_that_change": "The methods agree on the sign. They span 0.37 eV, or 12% of their mean size.", "change_in_the_relaxed_work_percent": {"r2SCAN": -41.4, "PBEsol": -36.0, "RPBE": -44.1, "r2SCAN+rVV10": -35.7}, "change_in_the_rigid_work_eV_per_guest": {"r2SCAN": -2.15, "PBEsol": -2.07, "RPBE": -1.92, "r2SCAN+rVV10": -2.22}, "change_in_the_peak_traction_percent": {"r2SCAN": -28.7, "PBEsol": -26.7, "RPBE": -28.8, "r2SCAN+rVV10": -27.4}, "agreement_on_the_traction's_change": "The methods agree on the sign. They span 2.1 percentage points, or 8% of their mean size.", "relaxed_work_of_separation_J_per_m2": {"with_guests": {"r2SCAN": 2.95, "PBEsol": 3.41, "RPBE": 2.32, "r2SCAN+rVV10": 3.79}, "clean": {"r2SCAN": 5.04, "PBEsol": 5.33, "RPBE": 4.15, "r2SCAN+rVV10": 5.9}}, "peak_traction_GPa": {"with_guests": {"r2SCAN": 30.3, "PBEsol": 32.8, "RPBE": 26.5, "r2SCAN+rVV10": 32.7}, "clean": {"r2SCAN": 42.5, "PBEsol": 44.7, "RPBE": 37.3, "r2SCAN+rVV10": 45.1}}, "cut": {"bonds_broken_in_the_cell": "12 Ir–Ir of 2.72 Å", "outermost_atoms": "4 Ir on both faces", "gap_between_its_atomic_planes_ang": 2.22}, "perfect_crystal_r2SCAN": {"space_group": "Fm-3m (225)", "conventional_cell_to_which_the_indices_refer": {"a_ang": 3.843}, "atoms": [{"element": "Ir", "neighbours_ang": "12 Ir at 2.718", "bader_charge_e": 0.0}]}, "guest_in_the_crystal_r2SCAN": {"distance_from_the_cut's_middle_ang": 1.16, "neighbours_ang": "6 Ir at 2.718, 6 Ir at 2.806", "bader_charge_e": 0.86, "expansion_along_the_normal_on_the_coarser_mesh_ang": 0.16, "that_on_the_finer_mesh_estimated_from_its_remaining_stress_ang": 0.14, "starts_on_the_coarser_mesh": [{"start": "one of the search's", "ended": "as the one given"}], "structure": {"cell_ang": [[5.435, 0.0, 0.0], [2.718, 4.707, 0.0], [-2.718, -1.569, 15.697]], "atoms_ang": ["Ir 1.359 0.785 1.118", "Ir 2.716 1.568 3.384", "Ir 4.077 2.354 5.620", "Ir 5.434 3.137 7.844", "Ir 6.794 3.923 10.012", "Ir 8.137 4.698 12.262", "Ir 2.701 3.148 1.192", "Ir 4.077 3.925 3.384", "Ir 5.434 4.708 5.610", "Ir 6.794 5.494 7.844", "Ir 8.151 6.278 10.071", "Ir 9.512 7.080 12.262", "Ir 10.871 7.845 14.575", "Ir 4.077 0.766 1.192", "Ir 5.438 1.568 3.384", "Ir 6.794 2.352 5.610", "Ir 8.155 3.137 7.844", "Ir 9.512 3.920 10.071", "Ir 10.887 4.698 12.262", "Ir 12.230 5.492 14.575", "Ir 5.452 3.148 1.192", "Ir 6.794 3.923 3.442", "Ir 8.155 4.708 5.610", "Ir 9.512 5.492 7.834", "Ir 10.873 6.278 10.071", "Ir 12.230 7.061 12.336", "Ir 13.589 7.845 14.575", "Te 9.512 5.492 14.575"]}}, "guest_on_a_face_r2SCAN": {"face": "upper", "height_over_the_host's_outermost_atom_ang": 1.09, "neighbours_ang": "3 Ir at 2.645, 3 Ir at 3.217", "bader_charge_e": 0.39, "work_function_eV": {"upper_face": 4.73, "lower_face": 5.53}, "starts_on_the_coarser_mesh": [{"start": "one of the search's", "ended": "as the one given"}], "structure": {"cell_ang": [[5.435, 0.0, 0.0], [2.718, 4.707, 0.0], [0.0, 0.0, 25.8]], "atoms_ang": ["Ir 1.360 0.785 6.298", "Ir 2.718 1.571 8.460", "Ir 4.078 2.354 10.673", "Ir 5.437 3.138 12.907", "Ir 6.795 3.923 15.110", "Ir 8.158 4.709 17.310", "Ir 2.721 3.139 6.297", "Ir 4.079 3.923 8.460", "Ir 5.434 4.710 10.671", "Ir 6.795 5.492 12.907", "Ir 8.155 6.283 15.128", "Ir 9.512 7.057 17.310", "Ir 10.713 7.582 19.535", "Ir 4.076 0.786 6.297", "Ir 5.436 1.568 8.460", "Ir 6.795 2.350 10.671", "Ir 8.154 3.138 12.907", "Ir 9.507 3.920 15.128", "Ir 10.869 4.710 17.310", "Ir 12.539 5.486 19.535", "Ir 5.436 3.136 6.297", "Ir 6.795 3.923 8.467", "Ir 8.158 4.709 10.671", "Ir 9.513 5.492 12.907", "Ir 10.877 6.273 15.128", "Ir 12.231 7.061 17.431", "Ir 13.441 8.115 19.535", "Te 9.513 5.492 20.627"]}}, "clean_slab_r2SCAN": {"work_function_eV": 5.52, "largest_move_from_the_crystal's_sites_ang": 0.06}, "rigid_opening_with_guests_r2SCAN": {"columns": ["opening_ang", "energy_J_per_m2", "traction_GPa"], "rows": ["0 | 0.0 | 0.29", "0.25 | 0.403 | 26.5", "0.45 | 0.987 | 30.3", "0.65 | 1.574 | 27.7", "0.9 | 2.196 | 21.9", "1.4 | 3.004 | 11.2", "2.2 | 3.527 | 3.42", "apart | 3.77 | –"]}, "rigid_opening_clean_r2SCAN": {"columns": ["opening_ang", "energy_J_per_m2", "traction_GPa"], "rows": ["0 | 0.0 | 0.13", "0.25 | 0.559 | 36.9", "0.45 | 1.374 | 42.5", "0.65 | 2.193 | 38.8", "0.9 | 3.059 | 30.3", "1.4 | 4.162 | 15.0", "2.2 | 4.844 | 4.21", "apart | 5.117 | –"]}, "run_times": ["r²SCAN relaxation of the crystal, in VASP (1 atoms): 229 s on 16 vCPUs (AMD EPYC).", "a search of cuts and their faces on the learned potential PET-MAD (7 atoms): 72 s on 16 vCPUs (Intel Xeon).", "r²SCAN relaxation of a slab, in VASP (7 atoms): 129 s on 16 vCPUs (AMD EPYC).", "r²SCAN trial of moments, in VASP (7 atoms): 237 s on 16 vCPUs (Intel Xeon).", "r²SCAN relaxation of a slab, from a shake, in VASP (7 atoms): 463 s on 16 vCPUs (Intel Xeon).", "a search of faces in a wider cell on the learned potential PET-MAD (28 atoms): 228 s on 16 vCPUs (AMD EPYC).", "r²SCAN relaxation of a slab, in VASP, 2 runs (28 atoms): 318 to 963 s each on 32 vCPUs (AMD EPYC, Intel Xeon).", "r²SCAN trial of moments, in VASP (28 atoms): 802 s on 32 vCPUs (AMD EPYC).", "r²SCAN relaxation of a slab, from a shake, in VASP (28 atoms): 2,228 s on 32 vCPUs (AMD EPYC).", "a search of a guest's sites on the learned potential PET-MAD (28 atoms): 88 s on 16 vCPUs (AMD EPYC).", "r²SCAN single point of the closed cell, in VASP, 3 runs (28 atoms): 291 to 898 s each on 32 vCPUs (AMD EPYC, Intel Xeon).", "r²SCAN single point of a slab, in VASP, 4 runs (28 atoms): 867 to 2,355 s each on 32 vCPUs (AMD EPYC, Intel Xeon).", "r²SCAN single point of a partly opened cut, in VASP, 12 runs (28 atoms): 610 to 2,479 s each on 32 vCPUs (AMD EPYC, Intel Xeon).", "PBEsol relaxation of the crystal, in VASP (1 atoms): 30 s on 16 vCPUs (AMD EPYC).", "PBEsol single point of the closed cell, in VASP, 2 runs (28 atoms): 295 to 390 s each on 32 vCPUs (AMD EPYC).", "PBEsol single point of a slab, in VASP, 4 runs (28 atoms): 320 to 895 s each on 32 vCPUs (AMD EPYC, Intel Xeon).", "PBEsol single point of a partly opened cut, in VASP, 2 runs (28 atoms): 283 to 773 s each on 32 vCPUs (AMD EPYC, Intel Xeon).", "RPBE relaxation of the crystal, in VASP (1 atoms): 33 s on 16 vCPUs (AMD EPYC).", "RPBE single point of the closed cell, in VASP, 2 runs (28 atoms): 279 to 384 s each on 32 vCPUs (AMD EPYC).", "RPBE single point of a slab, in VASP, 4 runs (28 atoms): 313 to 1,147 s each on 32 vCPUs (AMD EPYC, Intel Xeon).", "RPBE single point of a partly opened cut, in VASP, 2 runs (28 atoms): 313 to 412 s each on 32 vCPUs (AMD EPYC).", "r²SCAN+rVV10 single point of the closed cell, in VASP, 2 runs (28 atoms): 389 to 1,612 s each on 32 vCPUs (AMD EPYC, Intel Xeon).", "r²SCAN+rVV10 single point of a slab, in VASP, 4 runs (28 atoms): 949 to 1,798 s each on 32 vCPUs (AMD EPYC, Intel Xeon).", "r²SCAN+rVV10 single point of a partly opened cut, in VASP, 2 runs (28 atoms): 655 to 936 s each on 32 vCPUs (AMD EPYC, Intel Xeon).", "r²SCAN relaxation of the crystal with its guest, in VASP (28 atoms): 1,241 s on 32 vCPUs (Intel Xeon)."]}